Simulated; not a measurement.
{"reaction": "Hf(N(CH3)2)3Cp + HCOOH → Hf(N(CH3)2)3(HCOO) + CpH", "what": "Protolysis in the gas: the HCOO of HCOOH takes the place of Cp on Hf, and that leaves with its H.", "abbreviations": {"CpH": "cyclopentadiene, C5H6", "Cp": "cyclopentadienyl, C5H5", "HCOO": "formate"}, "about": "One reaction of two uncharged molecules in the gas. The first is a precursor for atomic layer or chemical vapour deposition, a fragment of one or the product of its earlier exchanges, and the other a co-reactant, etchant, by-product or radical that it may meet. Such reactions run where doses overlap, and are only analogues of those on a surface. The reaction was listed by rule, so the same pair may react faster in another way, and its molecules may never have been made. Each is taken as a monomer, though some, such as BH3 and many of Al's, dimerise. Formulas show which atoms are joined, and no multiple bonds.", "method": {"program": "PySCF 2.15.1, in Gaussian basis sets with density fitting. Elements beyond Kr have scalar-relativistic core potentials, and lighter ones no relativity.", "search": "The learned potential OrbMol-v2 searched each molecule's shapes, conformers and spins. It sought the path from random guesses with the bonds half made, and by drawing the free molecules together, and followed each saddle down on both sides. Isomers of one complex are taken to interconvert freely.", "structures": "The lowest few forms of each molecule and the lowest path's saddles were relaxed in ωB97X-D3(BJ), in def2-TZVP with def2-SVP on C and H. So were that path's intermediates, and the reactants' complex and the deepest one where the potential binds them by over 34 kJ/mol, in one whole spin. That functional also gave the harmonic vibrations (by finite differences), the dipoles, the Mayer bond orders and the Hirshfeld charges, whose free atoms are spherical, spin-restricted Hartree–Fock ones.", "energies": "Single points on those structures in def2-TZVPD, with no counterpoise correction. ωB97M-V is the main method, and each molecule has the spin that is lowest in it. Open shells are unrestricted, and so is a singlet saddle, pair's complex or molecule with a partly filled d shell, where ωB97X-D3(BJ) finds that lower. Those states were tested for stability only in that functional, from which the others start. The d⁰ molecules of Cr, Ru and Os were tested too, unless a doubt says otherwise, but are taken as open shells only where all four functionals prefer that by 8 kJ/mol or more, since exact exchange favours it. Other singlet molecules are restricted and untested. r²SCAN has no exact exchange, and usually puts barriers too low. Spin–orbit coupling is left out, but for the levels of free O, OH and halogen atoms, which are from separate first-order PBE0 runs in our DFT code.", "thermal_terms": "Ideal gases at 1 bar, of rigid rotors with unscaled harmonic vibrations, each in one conformer. The entropy of modes under about 100 cm⁻¹ is damped by Grimme's formula. All the methods share these terms.", "rates": "Transition-state theory from the free reactants over each saddle, with Eckart's tunnelling. That is in series with their meeting, as hard spheres 5 Å across, and with the products' parting, by detailed balance with such a meeting (or for a single product, with its falling apart at kT/h). They're forward rates, in the limit of high pressure, with any complex in a steady state. An error of 10 kJ/mol changes one eightfold at 300 °C. The shared entropies' error can be tenfold too, and isn't in the spread."}, "known_errors": ["Against measurements on small molecules, ωB97M-V missed three of our five marks. Its reaction enthalpies are off by 7 kJ/mol on average (8%) in 27 cases with no transition metal, which passed, and by 20 (24%) in 14 with one, which missed. Its 16 rates of abstraction are off threefold on average, which passed. Its 12 other rates are off twentyfold, and their changes between like cases by 106%, which missed. The worst are its only two of transition metals: Ti(NMe2)4 with NH3 is ten million times too slow, for no known reason, and Fe(CO)4 with H2, which changes spin, 20,000 times too fast. Its 20 activation energies are off by 7 kJ/mol (42%), which missed. In that order CCSD(T), which lacks that Ti case, is off by 6%, 16%, elevenfold, eightfold and 21%. Four more cases have no calculated rate. Nearly all the rates are of silanes and germanes, and none is of Mo, W, Ru, Rh or Ir, nor of an exchange between centres, a silylation, an addition to an oxo or a transfer of O.", "In 47 random cases with a rate, most of them small, a separate search from other random starts gave one over ten times higher in 1 (2%), by 300,000 times, and over ten times lower in 2.", "DFT refines only the potential's lowest saddle for a stage, unless that fails. "], "molecules": {"Hf(N(CH3)2)3Cp": {"spin": "singlet", "reacting_bonds": ["Hf–C 2.51 Å, order 0.35; summed over that group's 5 donor atoms, 1.60"], "charges_e": ["Hf +0.63"], "dipole_D": 0.23, "symmetry_number": 1}, "HCOOH": {"spin": "singlet", "reacting_bonds": ["H–O 0.97 Å, order 0.95"], "dipole_D": 1.52, "symmetry_number": 1}, "Hf(N(CH3)2)3(HCOO)": {"spin": "singlet", "reacting_bonds": ["Hf–O 2.27 Å, order 0.49; summed over that group's 2 donor atoms, 0.97"], "charges_e": ["Hf +0.72"], "dipole_D": 0.38, "symmetry_number": 1}, "CpH": {"spin": "singlet", "reacting_bonds": ["H–C 1.11 Å, order 0.92"], "dipole_D": 0.49, "symmetry_number": 2}}, "reaction_enthalpy_at_298_K_kJ_mol": {"ωB97M-V": -26.5, "PW6B95-D3(BJ)": -19.5, "PBE0-D3(BJ)": -21.1, "r²SCAN-D4": -31.7, "range": "12.2 kJ/mol, 49% of their mean size", "signs": "agree"}, "of_which_zero_point_kJ_mol": -3.0, "reaction_entropy_at_298_K_J_mol_K": 7.0, "ωB97M-V_reaction_free_energy_at_1_bar_kJ_mol": {"100 °C": -29.1, "200 °C": -29.8, "300 °C": -30.5, "400 °C": -31.3}, "paths": [{"whole_spin": "singlet", "tries": 224, "path": "The lowest found. A lower one may exist.", "stages": [{"saddle_between": "the reactants' complex and the products' complex, by descents on the potential, whose saddle is like this one", "imaginary_mode_cm-1": "1270i", "enthalpy_over_the_free_reactants_at_298_K_kJ_mol": {"ωB97M-V": 51.1, "PW6B95-D3(BJ)": 52.6, "PBE0-D3(BJ)": 38.8, "r²SCAN-D4": 20.4, "range": "32.2 kJ/mol, 79% of their mean size", "signs": "agree"}, "of_which_zero_point_kJ_mol": -12.3, "entropy_at_298_K_J_mol_K": -182.6, "parting": ["Hf–C 2.61 Å, order 0.28; summed over that group's 5 donor atoms, 0.73", "H–O 1.27 Å, order 0.42"], "forming": ["Hf–O 2.18 Å, order 0.42", "H–C 1.37 Å, order 0.47"], "charge_on_the_first_reactants_atoms_e": 0.04, "structure_Å": "Hf 0.00 0.00 0.00; C 1.59 -1.21 2.31; H 2.45 -0.67 2.76; H 0.68 -0.84 2.80; H 1.70 -2.28 2.59; N 1.52 -1.04 0.88; C 2.66 -1.60 0.19; H 2.77 -2.68 0.40; H 2.55 -1.48 -0.90; H 3.61 -1.11 0.49; C 1.56 1.32 -2.34; H 1.89 0.28 -2.42; H 1.16 1.62 -3.33; H 2.46 1.95 -2.16; N 0.58 1.47 -1.29; C 0.07 2.82 -1.19; H 0.85 3.54 -0.89; H -0.74 2.88 -0.44; H -0.36 3.17 -2.15; C -0.78 -1.10 -2.82; H -0.86 -0.01 -2.97; H -1.78 -1.54 -2.97; H -0.12 -1.50 -3.62; N -0.25 -1.40 -1.50; C -0.13 -2.83 -1.31; H 0.55 -3.29 -2.07; H 0.29 -3.06 -0.32; H -1.10 -3.35 -1.40; C -2.61 0.07 0.05; H -2.56 0.02 -1.04; C -2.21 -0.99 0.97; H -1.82 -1.97 0.69; C -2.56 -0.59 2.25; H -2.41 -1.18 3.17; C -3.14 0.73 2.19; H -3.86 1.10 2.93; C -3.19 1.08 0.80; H -3.60 2.01 0.40; O -0.01 1.43 1.65; C -0.21 2.20 2.62; H 0.63 2.82 2.97; O -1.31 2.32 3.23; H -2.15 1.53 2.69"}], "lowest_complexes_found": [{"what": "the reactants' complex", "enthalpy_over_the_free_reactants_at_298_K_kJ_mol": {"ωB97M-V": -53.5, "PW6B95-D3(BJ)": -50.4, "PBE0-D3(BJ)": -56.4, "r²SCAN-D4": -58.5, "range": "8.1 kJ/mol, 15% of their mean size", "signs": "agree"}, "entropy_at_298_K_J_mol_K": -180.5, "parting": ["Hf–C 2.49 Å, order 0.37; summed over that group's 5 donor atoms, 1.72", "H–O 1.07 Å, order 0.74"], "forming": ["Hf–O 3.97 Å, order 0.02; summed over that group's 2 donor atoms, 0.05", "H–C 2.96 Å, order 0.00"], "other_bonds_between_the_two": ["N–H 1.53 Å, order 0.22"], "charge_on_the_first_reactants_atoms_e": 0.16}, {"what": "the products' complex", "enthalpy_over_the_free_reactants_at_298_K_kJ_mol": {"ωB97M-V": -60.6, "PW6B95-D3(BJ)": -53.7, "PBE0-D3(BJ)": -50.3, "r²SCAN-D4": -61.4, "range": "11.1 kJ/mol, 20% of their mean size", "signs": "agree"}, "entropy_at_298_K_J_mol_K": -156.6, "parting": ["Hf–C 3.22 Å, order 0.11; summed over that group's 5 donor atoms, 0.20", "H–O 2.66 Å, order 0.00"], "forming": ["Hf–O 2.26 Å, order 0.49; summed over that group's 2 donor atoms, 0.95", "H–C 1.10 Å, order 0.91"], "charge_on_the_first_reactants_atoms_e": 0.19}]}], "rates": {"°C": [100, 200, 300, 400], "log10_rate_constant_cm3_per_molecule_and_s": {"ωB97M-V": [-22.6, -21.2, -20.2, -19.4], "PW6B95-D3(BJ)": [-22.9, -21.4, -20.3, -19.5], "PBE0-D3(BJ)": [-20.9, -19.8, -19.0, -18.4], "r²SCAN-D4": [-18.4, -17.8, -17.4, -17.0], "range": [4.5, 3.6, 2.9, 2.5]}, "ωB97M-V_log10_chance_per_collision": [-13.2, -11.8, -10.8, -10.1], "ωB97M-V_limited_at_300_°C_by": "a saddle", "ωB97M-V_tunnelling_factor_at_the_highest_saddle": [3.2, 2.0, 1.6, 1.4]}, "doubts": ["Some of these results are doubtful; see the notes after them."], "notes_on_the_results": {"doubts": ["On the potential the singlet saddle's descent towards the reactants stops in a strained form, about 41 kJ/mol over them. The way between the two wasn't sought, so the barrier may be higher."]}, "run_times": ["search over shapes, conformers and spins, with the learned potential OrbMol-v2, 2 runs (32 to 38 atoms): 175 to 230 s each on 16 vCPUs (AMD EPYC).", "ωB97X-D3(BJ) relaxations and vibrations, and single points in four functionals, in PySCF, 2 runs (32 to 38 atoms): 4,781 to 7,710 s each on 16 vCPUs (AMD EPYC).", "search over shapes, conformers and spins, with the learned potential OrbMol-v2, 2 runs (5 to 11 atoms): 20 to 21 s each on 4 vCPUs (AMD EPYC).", "ωB97X-D3(BJ) relaxations and vibrations, and single points in four functionals, in PySCF, 2 runs (5 to 11 atoms): 63 to 154 s each on 4 vCPUs (AMD EPYC).", "search for a reaction's path, with the learned potential OrbMol-v2 (43 atoms): 4,013 s on 16 vCPUs (AMD EPYC).", "ωB97X-D3(BJ) saddle search and vibrations, and single points in four functionals, in PySCF (43 atoms): 11,756 s on 32 vCPUs (AMD EPYC).", "ωB97X-D3(BJ) relaxation of a complex, its vibrations, and single points in four functionals, in PySCF, 2 runs (43 atoms): 9,589 to 11,349 s each on 32 vCPUs (AMD EPYC, Intel Xeon).", "search for a reaction's path, with the learned potential OrbMol-v2 (43 atoms): 2,490 s on 32 vCPUs (AMD EPYC)."]}